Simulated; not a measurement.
{"film": "amorphous Ga–Zn oxide (Ga:Zn = 1:1)", "defect": "two H in an oxygen vacancy", "series": "Pairs of H in oxygen vacancies in amorphous Ga–Zn oxide (Ga:Zn = 1:1), from site to site", "method": "Plane-wave PAW DFT in our DFT code, at the one k-point (¼, ¼, ¼) and at the film's own fixed lattice. r²SCAN found the structures, with the middle of a smooth cutoff at 330 eV in the searches and then at 540 eV. HSE06, DD-PBE0 and HISS are single points at those structures, at 510 eV. DD-PBE0 has 1/ε∞ = 0.306 of exact exchange, by the film's calculated ε∞, and HISS is a double range-separated hybrid. An even number of electrons was relaxed without spin, and then tested for a lower magnetic state in r²SCAN, but in the hybrids only at saddles with a narrow gap. \"HSE06, relaxed\" is no single point, but has each structure converged again in HSE06. At each charge DFT relaxed starting structures about the site, and for a full shell that stayed there a learned potential proposed more. The lowest form at the site was taken, which needn't be the lowest in the cell. Where hops were searched, it then settled, step by step, into any lower minimum that it reaches with its electrons kept, either over less than 0.2 eV or, if that minimum is no hop away, by a way no higher than its lowest hop. Values are for the settled form unless they say otherwise. At charge 0 only forms with both H on metals were searched, and others may lie lower. At +2, which was searched less widely, the pair is H₂, or one H on metal with a hydroxyl near it. A hop moves an O or H by over 1.5 Å to another site, or changes what an H is bonded to. It keeps any trapped electrons at every minimum and saddle on its way, and in r²SCAN has a barrier back of at least 0.15 eV. Its barrier is r²SCAN's highest saddle over the start, with no zero-point energy or correction for images. Where it has several, those within 0.1 eV of that one were tested too, and some lower ones, as where its prefactor is large. Its rate adds the waiting time over any of them that lengthens the wait by a quarter or more in some method. An untested one may still be the slowest. A rate is along that one way, and counts no time in any minimum but the start. A hop's end may fall further. A single hop may be undone, so these aren't the activation energies of diffusion. Climbing-image nudged elastic bands (NEBs) ran towards the likeliest neighbouring minima. A saddle was sought at each hump, and any that converged was relaxed down both sides, until saddles, or NEBs with no hump, joined the two ends, or a few rounds had run. The lowest hops found are given, with each sort of end in turn. Rates are from harmonic transition-state theory with quantum modes and no thermal expansion, times Skodje and Truhlar's tunnelling factor for a parabolic barrier. A prefactor is one saddle's rate divided by exp(−barrier/kT), so it includes the zero-point energy, which the barrier leaves out. Every method's rate has r²SCAN's prefactor, in which any other mode within 15 cm⁻¹ of zero counts as 15. The modes are the whole cell's, at the lower cutoff. Structures and charges are r²SCAN's. In, Ga and Zn count as bonded to O within 2.65, 2.35 and 2.5 Å, and to H within 2.45, 2.2 and 2.25. A bond to O is broken or made if it passes that by 0.15 Å on both sides. Coordinates are in Å from the O, the vacant site, the H or the middle of two H.", "film's_making": "The film is modelled by 8 cubic, periodic and stoichiometric cells of 162 atoms, with no surface and no hydrogen of their own. A learned potential cooled each from a melt, at 10 K/ps from 1,900 to 700 K, at no pressure. r²SCAN relaxed the cells to zero pressure, though a cube keeps a shear stress of about 1 GPa, and aged them: it put a vacancy (neutral, and +2) or a proton at each O, or a hydride beside each metal atom, relaxed, undid that and relaxed again, and kept any form that was over 0.04 eV lower with no O–O or metal–metal bond. A wider search can still find lower ones. A sputtered or ALD film isn't made so, and its structure may differ.", "known_errors": "At 34 sites r²SCAN's search was repeated with twice the effort and another seed. Of their 50 lowest barriers, 37 stayed within 0.05 eV. The rest moved by a median of 24%, and three several-fold, mostly as the defect began in another form. At the full cutoff and with opposite finite differences, 12 hops' r²SCAN prefactors moved by 0.08 of a decade (root mean square; 20%), but the harmonic approximation itself wasn't tested. Converged again in cells eight times as large, in r²SCAN at the lower cutoff, 61 barriers moved by 0.10 eV (root mean square; 12% of their mean), and most where the defect rearranges the film widely. Nine more had saddles whose filled level lay over r²SCAN's conduction edge or within 0.3 eV of it, and at least four of those ionised. Even with their electrons kept at the defect, the nine fell by 25% on average (17% in HSE06 at those structures), and two by over 75%. At the same structures, 31 r²SCAN barriers differed in VASP by 0.05 eV (root mean square; 6%). Against the RPA at the same structures, 36 barriers of defects with H were on average 12% lower in r²SCAN, and 7 to 8% in HSE06 and DD-PBE0, while HISS's scattered by 12%. For 24 of bare vacancies, the root mean square difference was 5% in HSE06 and DD-PBE0, 10% in r²SCAN and 14% in HISS.", "lab_check": "We found no measured barrier or rate that is known to be this defect's, so these values are unchecked. Models of films' anneals and transistors' drift that were built on like calculations have missed their tests against measurements.", "cell": {"atoms": "Ga36 Zn36 O90", "side_Å": 12.61, "film's_density_g/cm³": 5.17}, "site": "cell 1, site 138 (Ga2Zn2), an O that was chosen at random, apart from its cell's others", "charges": [{"charge": "0", "start": {"vacant_O_site_in_the_perfect_film": {"its_metals_(and_how_many_O_each_has)": "Ga at 1.92 Å (4 O), Ga at 1.96 Å (4 O), Zn at 2.00 Å (4 O), Zn at 2.21 Å (4 O)", "Bader_charge_e": -1.32, "electron's_potential_energy_over_the_mean_at_O_eV": -0.34}, "hydrogen_is": "two H on metals", "hydrogen": [{"nearest_O_Å": 2.529, "its_metals": "Ga at 1.65 Å (3 O), Zn at 1.83 Å (3 O)", "other_H_Å": 2.647, "Bader_charge_e": -0.45}, {"nearest_O_Å": 2.531, "its_metals": "Zn at 1.56 Å (3 O)", "other_H_Å": 2.647, "Bader_charge_e": -0.4}]}, "search": "31 relaxations at neighbouring places, 26 NEBs and 32 saddles", "hops": [{"hop": "H moves among the metals", "saddles_on_the_way": 1, "H_moves_Å": [1.76, 1.46], "film's_change": {"furthest_move": "O by 1.85 Å", "move_over_0.5_Å": "4 O, 2 Zn and 1 Ga", "bonds_broken": "2 Zn–O", "bonds_made": "1 Zn–O"}, "saddle": {"its_unstable_mode_moves_most": "O", "hydrogen": [{"nearest_O_Å": 2.639, "its_metals": "Zn at 1.57 Å (2 O), Ga at 1.68 Å (3 O)", "other_H_Å": 2.62, "Bader_charge_e": -0.42}, {"nearest_O_Å": 2.653, "its_metals": "Zn at 1.60 Å (3 O)", "other_H_Å": 2.62, "Bader_charge_e": -0.43}], "moving_O's_metals": "Ga at 1.76 Å (3 O), Ga at 1.76 Å (4 O)", "atoms_within_3.5_Å_of_the_moving_O_xyz": "O 0.00 0.00 0.00; Ga 0.73 1.05 -1.20; Ga -0.02 -0.67 1.63; O -0.21 -2.46 1.07; O -1.59 0.01 2.31; H 2.37 0.69 -1.36; O 0.06 0.92 -2.84; Ga -2.88 0.03 0.98; O 0.96 2.81 -0.68; O -2.66 1.69 0.30; O 1.40 -0.59 2.79; O -2.87 -1.42 -0.17; Ga -1.62 -2.79 -0.06; Zn 3.26 -0.50 -0.85", "imaginary_wavenumber_cm⁻¹": 73}, "end": {"hydrogen_is": "two H on metals", "hydrogen": [{"nearest_O_Å": 2.551, "its_metals": "Zn at 1.64 Å (2 O), Ga at 1.66 Å (3 O)", "other_H_Å": 2.737, "Bader_charge_e": -0.46}, {"nearest_O_Å": 2.795, "its_metals": "Zn at 1.71 Å (3 O), Zn at 1.75 Å (2 O)", "other_H_Å": 2.737, "Bader_charge_e": -0.44}]}, "end_over_the_start_eV": {"r²SCAN": 0.2, "HSE06": 0.21, "DD-PBE0": 0.23, "HISS": 0.3, "HSE06, relaxed": 0.2}, "barrier_eV": {"r²SCAN": 0.9, "HSE06": 0.93, "DD-PBE0": 0.93, "HISS": 0.96, "HSE06, relaxed": 0.92}, "barrier's_range_across_methods": {"eV": 0.06, "percent_of_their_mean": 7}, "repeats": [{"method": "Exact exchange with RPA correlation in our DFT code, on r²SCAN's orbitals, with a screening cutoff of 200 eV and at the same k-point and structures. The program warns of so coarse a mesh, but in one InGaZnO₄ cell a 2×2×2 one moved a level and two barriers by under 0.01 eV (about 1% of a barrier).", "barrier_eV": 0.97}], "zero-point_change_eV": -0.01, "rates": {"100 °C": {"prefactor_THz": 59.0, "log10_of_the_rate_per_second": {"r²SCAN": 1.7, "HSE06": 1.3, "DD-PBE0": 1.2, "HISS": 0.8, "HSE06, relaxed": 1.3}, "range_in_decades": 0.9, "H's_rate_over_D's": 1.0}, "250 °C": {"prefactor_THz": 63.0, "log10_of_the_rate_per_second": {"r²SCAN": 5.2, "HSE06": 4.9, "DD-PBE0": 4.8, "HISS": 4.6, "HSE06, relaxed": 4.9}, "range_in_decades": 0.6, "H's_rate_over_D's": 1.0}, "400 °C": {"prefactor_THz": 66.0, "log10_of_the_rate_per_second": {"r²SCAN": 7.1, "HSE06": 6.9, "DD-PBE0": 6.8, "HISS": 6.6, "HSE06, relaxed": 6.9}, "range_in_decades": 0.5, "H's_rate_over_D's": 1.0}}}, {"hop": "from two H on metals to H₂", "saddles_on_the_way": 1, "H_moves_Å": [2.07, 0.52], "film's_change": {"furthest_move": "Zn by 1.32 Å", "move_over_0.5_Å": "2 Zn and 3 O", "bonds_broken": "3 Zn–O", "bonds_made": "2 Zn–O"}, "saddle": {"its_unstable_mode_moves_most": "H", "hydrogen": [{"nearest_O_Å": 2.663, "its_metals": "Zn at 1.97 Å (3 O), Zn at 2.07 Å (3 O), Ga at 2.12 Å (3 O)", "other_H_Å": 1.013, "Bader_charge_e": -0.02}, {"nearest_O_Å": 2.813, "its_metals": "Zn at 1.68 Å (3 O)", "other_H_Å": 1.013, "Bader_charge_e": -0.29}], "imaginary_wavenumber_cm⁻¹": 773}, "end": {"hydrogen_is": "H₂", "hydrogen": [{"nearest_O_Å": 2.564, "its_metals": "Zn at 2.03 Å (3 O)", "other_H_Å": 0.76, "Bader_charge_e": -0.06}, {"nearest_O_Å": 2.323, "its_metals": "Zn at 2.11 Å (3 O)", "other_H_Å": 0.76, "Bader_charge_e": 0.06}], "trapped_electrons": {"of_the_highest_filled_level": "Zn with 2 O has 23% (and gains 0.65 e), Ga with 3 O has 17% (and gains 0.56 e)", "closest_of_those_metals": "Zn–Ga at 2.37 Å, against 2.79 in the perfect film"}}, "end_over_the_start_eV": {"r²SCAN": 0.78, "HSE06": 0.84, "DD-PBE0": 0.9, "HISS": 0.99}, "barrier_eV": {"r²SCAN": 1.39, "HSE06": 1.48, "DD-PBE0": 1.56, "HISS": 1.7, "HSE06, relaxed": 1.48}, "barrier's_range_across_methods": {"eV": 0.31, "percent_of_their_mean": 20}, "zero-point_change_eV": -0.07, "rates": {"100 °C": {"prefactor_THz": 37.0, "log10_of_the_rate_per_second": {"r²SCAN": -5.3, "HSE06": -6.4, "DD-PBE0": -7.6, "HISS": -9.4, "HSE06, relaxed": -6.4}, "range_in_decades": 4.2, "H's_rate_over_D's": 2.3}, "250 °C": {"prefactor_THz": 20.0, "log10_of_the_rate_per_second": {"r²SCAN": -0.1, "HSE06": -0.9, "DD-PBE0": -1.8, "HISS": -3.1, "HSE06, relaxed": -1.0}, "range_in_decades": 3.0, "H's_rate_over_D's": 1.8}, "400 °C": {"prefactor_THz": 15.0, "log10_of_the_rate_per_second": {"r²SCAN": 2.7, "HSE06": 2.1, "DD-PBE0": 1.5, "HISS": 0.4, "HSE06, relaxed": 2.1}, "range_in_decades": 2.3, "H's_rate_over_D's": 1.6}}, "notes": ["At the end, relaxing in HSE06 led to another structure, with a move of 0.8 Å, so that has no value."]}, {"hop": "from two H on metals to one H on metal and a hydroxyl", "saddles_on_the_way": 2, "H_moves_Å": [3.35, 0.29], "film's_change": {"furthest_move": "Ga by 1.39 Å", "move_over_0.5_Å": "2 Ga and 2 O", "bonds_broken": "1 Ga–O", "bonds_made": "1 Zn–O"}, "saddle": {"its_unstable_mode_moves_most": "H", "hydrogen": [{"nearest_O_Å": 1.403, "next_O_Å": 2.63, "between_those_O_Å": 3.47, "nearest_O's_metals": "Ga at 1.84 Å (3 O), Ga at 1.87 Å (4 O)", "its_metals": "Ga at 1.79 Å (3 O), Ga at 1.93 Å (3 O)", "other_H_Å": 3.197, "Bader_charge_e": -0.02}, {"nearest_O_Å": 2.645, "its_metals": "Zn at 1.57 Å (3 O)", "other_H_Å": 3.197, "Bader_charge_e": -0.42}], "atoms_within_3.5_Å_of_the_moving_H_xyz": "H 0.00 0.00 0.00; O -1.34 -0.15 0.40; Ga -0.17 0.22 1.77; Ga 1.65 0.93 -0.34; O 0.67 2.42 -0.78; Zn 1.03 -2.32 -1.18; Ga -2.63 0.97 -0.34; O 0.14 -1.15 -2.61; O -0.19 1.92 2.36; Zn -0.48 3.06 0.66; O -0.04 -3.16 0.24; O 2.28 0.63 -2.12; H 2.41 -2.05 -0.48; O -2.37 0.39 -2.12; O 0.06 -0.93 3.18; Ga -1.71 -1.27 -2.65; O 3.14 1.30 0.78", "imaginary_wavenumber_cm⁻¹": 1403}, "end": {"hydrogen_is": "one H on metal and a hydroxyl", "hydrogen": [{"nearest_O_Å": 0.97, "between_those_O_Å": 3.08, "nearest_O's_metals": "Ga at 1.93 Å (3 O), Ga at 1.98 Å (5 O)", "other_H_Å": 4.589, "Bader_charge_e": 0.59}, {"nearest_O_Å": 2.638, "its_metals": "Zn at 1.57 Å (3 O)", "other_H_Å": 4.589, "Bader_charge_e": -0.42}], "trapped_electrons": {"of_the_highest_filled_level": "Ga with 3 O has 20% (and gains 0.65 e), Ga with 3 O has 15% (and gains 0.52 e)", "closest_of_those_metals": "Ga–Ga at 2.52 Å, against 3.19 in the perfect film"}}, "end_over_the_start_eV": {"r²SCAN": -0.04, "HSE06": -0.03, "DD-PBE0": 0.02, "HISS": 0.11, "HSE06, relaxed": -0.03}, "barrier's_range_across_methods": {"eV": 0.28, "percent_of_their_mean": 14}, "zero-point_change_eV": -0.09, "rates": {"100 °C": {"prefactor_THz": 1700.0, "log10_of_the_rate_per_second": {"r²SCAN": -10.1, "HSE06": -11.1, "DD-PBE0": -12.2, "HISS": -13.9, "HSE06, relaxed": -11.2}, "range_in_decades": 3.8, "H's_rate_over_D's": 5.6}, "250 °C": {"prefactor_THz": 360.0, "log10_of_the_rate_per_second": {"r²SCAN": -3.5, "HSE06": -4.3, "DD-PBE0": -5.0, "HISS": -6.2, "HSE06, relaxed": -4.3}, "range_in_decades": 2.7, "H's_rate_over_D's": 2.4}, "400 °C": {"prefactor_THz": 220.0, "log10_of_the_rate_per_second": {"r²SCAN": 0.3, "HSE06": -0.3, "DD-PBE0": -0.8, "HISS": -1.8, "HSE06, relaxed": -0.3}, "range_in_decades": 2.1, "H's_rate_over_D's": 1.9}}}]}], "note_on_the_runs": "A run of rough relaxations has up to four, with the time of all and the steps of the longest.", "run_times": ["rough r²SCAN relaxations of a search, in our DFT code, 8 runs (163 atoms): 468 to 792 s each on 4 vCPUs (AMD EPYC, Intel Xeon).", "rough r²SCAN bands, with their saddles and descents, in our DFT code, 25 runs (163 atoms): 252 to 6,155 s each on 4 vCPUs (AMD EPYC, Intel Xeon).", "rough r²SCAN bands, with their saddles and descents, in our DFT code (163 atoms): 453 s on 8 vCPUs (Intel Xeon).", "r²SCAN saddle search and single point, in our DFT code, 3 runs (163 atoms): 190 to 458 s each on 8 vCPUs (AMD EPYC, Intel Xeon).", "single points in HSE06, DD-PBE0, HISS, with the search for lower states, in our DFT code, 6 runs (163 atoms): 42 to 146 s each on one H100.", "HSE06 saddle search and single point, in our DFT code, 3 runs (163 atoms): 26 to 33 s each on one H100.", "r²SCAN relaxation and single point, in our DFT code, 3 runs (163 atoms): 174 to 311 s each on 8 vCPUs (AMD EPYC, Intel Xeon).", "HSE06 relaxation and single point, in our DFT code, 3 runs (163 atoms): 25 to 35 s each on one H100.", "the whole cell's rough r²SCAN force constants, by finite differences, in our DFT code, 4 runs (163 atoms): 156 to 209 s each on one H100.", "single point with r²SCAN, then the RPA, in our DFT code, 2 runs (163 atoms): 79 to 83 s each on one H100."]}